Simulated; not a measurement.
{"reaction": "MoHCp(CO)3 + HCOOH → MoH(HCOO)(CO)3 + CpH", "what": "Protolysis in the gas: the HCOO of HCOOH takes the place of Cp on Mo, and that leaves with its H.", "abbreviations": {"CpH": "cyclopentadiene, C5H6", "Cp": "cyclopentadienyl, C5H5", "HCOO": "formate"}, "about": "One reaction of two uncharged molecules in the gas. The first is a precursor for atomic layer or chemical vapour deposition, a fragment of one or the product of its earlier exchanges, and the other a co-reactant, etchant, by-product or radical that it may meet. Such reactions run where doses overlap, and are only analogues of those on a surface. The reaction was listed by rule, so the same pair may react faster in another way, and its molecules may never have been made. Each is taken as a monomer, though some, such as BH3 and many of Al's, dimerise. Formulas show which atoms are joined, and no multiple bonds.", "method": {"program": "PySCF 2.15.1, in Gaussian basis sets with density fitting. Elements beyond Kr have scalar-relativistic core potentials, and lighter ones no relativity.", "search": "The learned potential OrbMol-v2 searched each molecule's shapes, conformers and spins. It sought the path from random guesses with the bonds half made, and by drawing the free molecules together, and followed each saddle down on both sides. Isomers of one complex are taken to interconvert freely.", "structures": "The lowest few forms of each molecule and the lowest path's saddles were relaxed in ωB97X-D3(BJ), in def2-TZVP with def2-SVP on C and H. So were that path's intermediates, and the reactants' complex and the deepest one where the potential binds them by over 34 kJ/mol, in one whole spin. That functional also gave the harmonic vibrations (by finite differences), the dipoles, the Mayer bond orders and the Hirshfeld charges, whose free atoms are spherical, spin-restricted Hartree–Fock ones. A structure that is marked as repeated is ωB97X-V's instead, as are its vibrations.", "energies": "Single points on those structures in def2-TZVPD, with no counterpoise correction. ωB97M-V is the main method, and each molecule has the spin that is lowest in it. Open shells are unrestricted, and so is a singlet saddle, pair's complex or molecule with a partly filled d shell, where ωB97X-D3(BJ) finds that lower. Those states were tested for stability only in that functional, from which the others start. The d⁰ molecules of Cr, Ru and Os were tested too, unless a doubt says otherwise, but are taken as open shells only where all four functionals prefer that by 8 kJ/mol or more, since exact exchange favours it. Other singlet molecules are restricted and untested. r²SCAN has no exact exchange, and usually puts barriers too low. Spin–orbit coupling is left out, but for the levels of free O, OH and halogen atoms, which are from separate first-order PBE0 runs in our DFT code.", "thermal_terms": "Ideal gases at 1 bar, of rigid rotors with unscaled harmonic vibrations, each in one conformer. The entropy of modes under about 100 cm⁻¹ is damped by Grimme's formula. All the methods share these terms.", "rates": "Transition-state theory from the free reactants over each saddle, with Eckart's tunnelling. That is in series with their meeting, as hard spheres 5 Å across, and with the products' parting, by detailed balance with such a meeting (or for a single product, with its falling apart at kT/h). They're forward rates, in the limit of high pressure, with any complex in a steady state. An error of 10 kJ/mol changes one eightfold at 300 °C. The shared entropies' error can be tenfold too, and isn't in the spread."}, "known_errors": ["Against measurements on small molecules, ωB97M-V missed three of our five marks. Its reaction enthalpies are off by 7 kJ/mol on average (8%) in 27 cases with no transition metal, which passed, and by 20 (24%) in 14 with one, which missed. Its 16 rates of abstraction are off threefold on average, which passed. Its 12 other rates are off twentyfold, and their changes between like cases by 106%, which missed. The worst are its only two of transition metals: Ti(NMe2)4 with NH3 is ten million times too slow, for no known reason, and Fe(CO)4 with H2, which changes spin, 20,000 times too fast. Its 20 activation energies are off by 7 kJ/mol (42%), which missed. In that order CCSD(T), which lacks that Ti case, is off by 6%, 16%, elevenfold, eightfold and 21%. Four more cases have no calculated rate. Nearly all the rates are of silanes and germanes, and none is of Mo, W, Ru, Rh or Ir, nor of an exchange between centres, a silylation, an addition to an oxo or a transfer of O.", "In 47 random cases with a rate, most of them small, a separate search from other random starts gave one over ten times higher in 1 (2%), by 300,000 times, and over ten times lower in 2.", "DFT refines only the potential's lowest saddle for a stage, unless that fails. "], "molecules": {"MoHCp(CO)3": {"spin": "singlet", "reacting_bonds": ["Mo–C 2.31 Å, order 0.43; summed over that group's 5 donor atoms, 1.96"], "charges_e": ["Mo +0.30"], "dipole_D": 3.69, "symmetry_number": 1}, "HCOOH": {"spin": "singlet", "reacting_bonds": ["H–O 0.97 Å, order 0.95"], "dipole_D": 1.52, "symmetry_number": 1}, "MoH(HCOO)(CO)3": {"repeated": "So it was repeated in ωB97X-V, which gave any structure and vibrations here. ", "spin": "singlet", "reacting_bonds": ["Mo–O 2.19 Å, order 0.41; summed over that group's 2 donor atoms, 0.83"], "charges_e": ["Mo +0.47"], "dipole_D": 2.15, "symmetry_number": 1}, "CpH": {"spin": "singlet", "reacting_bonds": ["H–C 1.11 Å, order 0.92"], "dipole_D": 0.49, "symmetry_number": 2}}, "reaction_enthalpy_at_298_K_kJ_mol": {"ωB97M-V": 129.1, "PW6B95-D3(BJ)": 132.6, "PBE0-D3(BJ)": 130.8, "r²SCAN-D4": 112.7, "range": "19.9 kJ/mol, 16% of their mean size", "signs": "agree"}, "of_which_zero_point_kJ_mol": -5.5, "reaction_entropy_at_298_K_J_mol_K": 19.3, "ωB97M-V_reaction_free_energy_at_1_bar_kJ_mol": {"100 °C": 122.0, "200 °C": 120.1, "300 °C": 118.3, "400 °C": 116.5}, "paths": [{"whole_spin": "singlet", "tries": 192, "path": "The lowest found. A lower one may exist.", "stages": [{"saddle_between": "the reactants' complex and the products' complex, by descents in DFT", "imaginary_mode_cm-1": "1360i", "enthalpy_over_the_free_reactants_at_298_K_kJ_mol": {"ωB97M-V": 176.2, "PW6B95-D3(BJ)": 171.7, "PBE0-D3(BJ)": 160.6, "r²SCAN-D4": 136.9, "range": "39.3 kJ/mol, 24% of their mean size", "signs": "agree"}, "of_which_zero_point_kJ_mol": -10.7, "entropy_at_298_K_J_mol_K": -174.0, "parting": ["Mo–C 2.36 Å, order 0.42; summed over that group's 5 donor atoms, 0.99", "H–O 1.31 Å, order 0.37"], "forming": ["Mo–O 2.21 Å, order 0.37; summed over that group's 2 donor atoms, 0.42", "H–C 1.39 Å, order 0.46"], "charge_on_the_first_reactants_atoms_e": 0.13, "structure_Å": "Mo 0.00 0.00 0.00; C 0.20 0.00 3.20; H 0.47 -0.84 3.84; C 0.94 1.14 3.00; H 1.92 1.34 3.43; C 0.32 1.93 1.94; H 0.39 3.03 1.91; C -0.98 1.30 1.70; H -1.84 1.80 1.26; C -0.99 0.08 2.38; H -1.84 -0.61 2.43; C 1.01 0.11 -1.71; O 1.56 0.20 -2.71; C -1.86 0.05 -0.62; O -2.95 0.09 -0.98; C -0.20 -1.85 -0.66; O -0.32 -2.92 -1.05; H -0.55 1.16 -1.07; O 1.98 -0.50 0.85; C 2.86 0.40 0.81; H 3.92 0.09 0.93; O 2.62 1.63 0.65; H 1.38 1.77 1.06"}], "lowest_complexes_found": [{"what": "the reactants' complex", "enthalpy_over_the_free_reactants_at_298_K_kJ_mol": {"ωB97M-V": -21.1, "PW6B95-D3(BJ)": -19.3, "PBE0-D3(BJ)": -20.1, "r²SCAN-D4": -19.3, "range": "1.8 kJ/mol, 9% of their mean size", "signs": "agree"}, "entropy_at_298_K_J_mol_K": -143.1, "parting": ["Mo–C 2.30 Å, order 0.45; summed over that group's 5 donor atoms, 2.05", "H–O 0.98 Å, order 0.91"], "forming": ["Mo–O 4.05 Å, order 0.00", "H–C 3.05 Å, order 0.00"], "charge_on_the_first_reactants_atoms_e": 0.03}]}], "rates": {"°C": [100, 200, 300, 400], "log10_rate_constant_cm3_per_molecule_and_s": {"ωB97M-V": [-39.6, -34.5, -31.1, -28.6], "PW6B95-D3(BJ)": [-39.0, -34.0, -30.6, -28.2], "PBE0-D3(BJ)": [-37.5, -32.8, -29.6, -27.4], "r²SCAN-D4": [-34.2, -30.2, -27.5, -25.5], "range": [5.4, 4.3, 3.6, 3.1]}, "ωB97M-V_log10_chance_per_collision": [-30.2, -25.1, -21.7, -19.3], "ωB97M-V_limited_at_300_°C_by": "a saddle", "ωB97M-V_tunnelling_factor_at_the_highest_saddle": [3.8, 2.2, 1.7, 1.5]}, "run_times": ["search over shapes, conformers and spins, with the learned potential OrbMol-v2, 4 runs (5 to 18 atoms): 20 to 160 s each on 4 vCPUs (AMD EPYC, Intel Xeon).", "ωB97X-D3(BJ) relaxations and vibrations, and single points in four functionals, in PySCF, 2 runs (12 to 18 atoms): 3,299 to 4,598 s each on 8 vCPUs (AMD EPYC, Intel Xeon).", "ωB97X-D3(BJ) relaxations and vibrations, and single points in four functionals, in PySCF, 2 runs (5 to 11 atoms): 63 to 154 s each on 4 vCPUs (AMD EPYC).", "search for a reaction's path, with the learned potential OrbMol-v2, 3 runs (23 atoms): 628 to 1,373 s each on 16 vCPUs (AMD EPYC, Intel Xeon).", "ωB97X-D3(BJ) saddle search and vibrations, and single points in four functionals, in PySCF (23 atoms): 5,671 s on 16 vCPUs (AMD EPYC).", "ωB97X-D3(BJ) relaxation of a complex, its vibrations, and single points in four functionals, in PySCF (23 atoms): 5,183 s on 16 vCPUs (AMD EPYC).", "ωB97X-V relaxations and vibrations, and single points in four functionals, in PySCF (12 atoms): 893 s on 32 vCPUs (AMD EPYC)."]}